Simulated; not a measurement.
{"formula": "Fr2ThSe3", "space_group": "C2/m", "property": "orbital make-up of the electronic states", "method": {"name": "r²SCAN+rVV10, with Löwdin's projections of the states", "program": "our DFT code", "known_error": "In our tests on 61 crystals, our DFT code and VASP agreed within 0.05 eV on a centre and 1 point on a share nine times in ten, but another choice of orbitals often changes a share by 10 to 60% of itself, and typically moves a centre by 0.1 eV, or by 0.3 for an early metal's d and 0.7 for a metal's p."}, "notes": ["Our DFT code projects the states on free atoms' orbitals, made orthogonal by Löwdin's method, and our own script averages over energy, so counts and shares are approximate.", "A shell's centre is the mean energy of the middle 80% of its filled states, over all its element's atoms, and its marks are the means around their 10% and 90% points. Its count includes its share of the bonds, so a formally empty shell has one too.", "Energies are from the valence-band top, and states are counted down to −12 eV, or −17 for Th 6d and Se 4p. A shell may have gaps between its marks, so its centre is a mean and needn't be a level. Weight in a distant band can pull a mark far out, and the centre too.", "The shares of the highest filled and the lowest empty state are means over any states that are degenerate with them. Those within 0.3 eV can differ, since a flatter band nearby can outweigh that state.", "In reality the 5f states of Th are much changed by spin–orbit coupling and by correlation, which are left out, so their figures are only a rough guide.", "The rest of the states lies in shells that aren't named, such as most elements' outer s, or in no orbital, as between the atoms. At the lowest empty state it is so large that the named shells are a poor description. Most metals' empty p shells aren't projected on, so their neighbours' counts and shares take in part of that weight.", "The d shell of Th is wide enough to take in part of the neighbours' states, so its weight in the filled states can be too high.", "The f shell of Th is empty in the free atom, so its count is mixed in from other states, and its weight in the filled states depends much on the projection.", "r²SCAN puts the empty f levels of Th too low, so their share of the lowest empty states can be too high.", "These states are calculated without spin–orbit coupling, which would split Se 4p, Th 5f and Th 6d.", "The remaining notes are on the crystal's structure and ground state.", "Nearly all the compounds of Fr from which the hull is built are copies of like elements' compounds, so a missing competing phase is likelier than usual.", "The gap in r²SCAN+rVV10 is typically 20 to 30% too narrow, by our tests."], "structure": {"cell": {"a": 7.972, "b": 13.733, "c": 8.914, "beta": 107.46}, "sites": [["Fr", "2a", 0, 0, 0], ["Fr", "2d", 0, 0.5, 0.5], ["Fr", "4g", 0, 0.353, 0], ["Th", "4h", 0, 0.1681, 0.5], ["Se", "4i", 0.1718, 0, 0.6885], ["Se", "8j", 0.2343, 0.1978, 0.3024]], "relaxed_in": "r²SCAN+rVV10", "starting_structure": "a guess, made by putting other elements into another crystal's structure, with its cell estimated from like compounds, by learned potentials and a fit to DFT's volumes"}, "values": {"filled_shells": {"Th 6d": {"electrons_per_atom": 2.2, "centre_eV": null, "lower_mark_eV": null, "upper_mark_eV": -0.9}, "Th 5f": {"electrons_per_atom": 0.6, "centre_eV": -0.73, "lower_mark_eV": -3.6, "upper_mark_eV": -0.3}, "Se 4p": {"electrons_per_atom": 4.8, "centre_eV": -1.14, "lower_mark_eV": -2.3, "upper_mark_eV": -0.3}}, "shares_within_0.3_eV_of_the_valence_band_top_percent": {"Se 4p": 87, "Th 5f": 5, "Th 6d": 2, "the rest": 6}, "shares_within_0.3_eV_of_the_conduction_band_bottom_percent": {"Th 6d": 40, "Th 5f": 21, "Se 4p": 4, "the rest": 34}, "shares_of_the_highest_filled_state_percent": {"Se 4p": 92, "Th 5f": 3, "the rest": 4}, "shares_of_the_lowest_empty_state_percent": {"Th 6d": 44, "Th 5f": 12, "Se 4p": 3, "the rest": 41}}, "ground_state": {"method": "r²SCAN+rVV10", "program": "our DFT code", "energy_above_hull_meV_per_atom": 0, "magnetic_order": "none"}, "notes_on_the_results": {"notes": ["Part of Th 6d lies far down, among the s bands, which pull its lower mark down to −10.9 eV, and can pull its centre too, which comes out at −2.63 eV, so neither is given as a value."]}, "run_times": {"this_property": ["Our DFT code, r²SCAN+rVV10 single point with density of states (12 atoms, 48 k-points, 567-point k-mesh for the density of states): 78 s on 16 vCPUs (Intel Xeon)."]}}